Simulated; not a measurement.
{"material": "I4/mmm MoSi₂(001) on Fdd2 PtF₄(110)", "family": "metals on semiconductors and insulators", "design": {"substrate": "PtF4", "film": "MoSi2", "fit": 1}, "method": "One abrupt interface between two stoichiometric slabs in vacuum, at 0 K, with the film strained to the substrate. Indices are on the axes of each space group's standard setting. Each crystal was relaxed beforehand in r²SCAN+rVV10 in VASP. The learned potential PET-MAD ranked its faces and endings, and with D3 chose the arrangement, and but for magnetic metals and some other magnets set the film's thinning and inner displacements and each slab's far face, which DFT holds as they are. r²SCAN+rVV10 in our DFT code (PAW, 480 eV, dipole correction) relaxed up to 6 Å on each side of the interface, and the same atoms of each slab alone, for up to three pairs of endings. The values are those of the pair with the highest work of separation less the cost of its two cuts, which is the potential's less what the bare slabs gain in DFT. Band edges are those of the unstrained bulk crystals in HSE06, plus any spin–orbit shift from r²SCAN in VASP, lined up by the atoms' potentials in each slab's middle, and followed to the interface along any field there.", "check_against_measurements": {"summary": "The barriers were compared with published measurements on 249 pairs, whatever face was measured and with a pair's two barriers related by its measured gap, and were 0.45 eV off for electrons and 0.53 for holes (root mean square), with the largest misses on wide gaps. Their differences between two substrates under one metal beat predicting none, though for electrons only narrowly without the gaps of over 5 eV, but those between two metals on one substrate didn't: they were 0.44 eV off against 0.38, though 70% of those measured at 0.2 eV or more had the right sign. The works were compared with those of 62 pairs, mostly from liquid drops on ceramics or glass and then raised by 28% (the median by which the solid metals' calculated surface energies exceed their liquids' measured surface tensions), and were 0.76 J/m² too high on average, most of all on nitrides, SiC and diamond, and their differences were worse than predicting none (1.04 against 0.54 J/m²). The dipole is unchecked. Where two metals' barriers were calculated to differ by 0.65 eV or more, the measured difference was typically a third of that, so a ranking of metals is the calculation's, and may not hold in real contacts. The 25 electron barriers that were calculated at 0.6 eV or less, with 1.5 eV or more for holes, were 0.5 eV too low on average. About a fifth of the library was added after this comparison: most of its magnets, ordered alloys and semimetals, every crystal of over 24 atoms, and those with Pr, Nd or a noble gas. Eleven electron barriers with those metals, seven of them Cr's, were then 0.77 eV off, or 0.43 without Cr on BN, which was 2.2 eV too low. Three more were stopped unfinished.", "properties": {"electron barrier": {"bar": "missed, with an error in a change of substrate of 0.63 eV, against a bar of 0.40 and 1.31 for predicting no change", "least_change_taken_as_resolved": "0.65 eV"}, "hole barrier": {"bar": "missed, with an error in a change of substrate of 0.80 eV, against a bar of 0.40 and 1.71 for predicting no change", "least_change_taken_as_resolved": "0.8 eV"}}, "failed": {"a barrier's change between two metals on one substrate": "an error of 0.44 eV, against a bar of 0.40 and 0.38 for predicting no change", "work of separation": "an error in a change of 1.04 J/m², against a bar of 0.45 and 0.54 for predicting no change"}}, "known_limit": "Against measurements of liquid metals on crystals with a gap, this method's works of separation did worse than predicting no change. They are those of ideal, clean faces, and can be many times the measured ones, above all on diamond, SiC and nitrides.", "warnings": ["Nothing tests how far the two crystals would react in time, or whether this interface could be grown. Other faces, endings or oxygen contents can give very different values."], "caution": "Some of these results are doubtful; see the notes after them.", "substrate": {"formula": "PtF4", "space_group": "Fdd2", "lattice_lengths_A": [9.236, 9.595, 5.534], "face": "(110)", "cells_in_the_ending": 1, "outer_planes_before_relaxing": "F, F at 0.6 Å, Pt₂F₂ at 1.8 Å, F₂ at 2.2 Å (the cut goes through a plane of F₂, and leaves it partly filled, with F)", "on_the_relaxed_bare_face": "each element's outermost atom lies at a depth of 0.0 Å for F and 1.9 Å for Pt", "hse06_gap_eV": 3.3, "r2scan_rvv10_gap_without_spin_orbit_coupling_eV": 1.82, "spin_orbit_coupling_included": true, "bare_ionisation_energy_eV": 9.98, "bare_electron_affinity_eV": 6.68}, "film": {"formula": "MoSi2", "space_group": "I4/mmm", "lattice_lengths_A": [3.198, 3.198, 7.817], "face": "(001)", "cells_in_the_ending": 1, "outer_planes_before_relaxing": "Si, Mo at 1.3 Å, Si at 2.6 Å", "on_the_relaxed_bare_face": "each element's outermost atom lies at a depth of 0.0 Å for Si and 1.1 Å for Mo", "note": "The lattice lengths are the unstrained crystal's, and the bare levels the strained film's.", "bare_work_function_eV": 4.64}, "fit": "10 cells of MoSi₂(001) on 3 of PtF₄(110), with [100] along [1-10], in 110.5 Å² and 270 atoms; the film is strained by +4.1% and +3.8% in the plane and −0.6% along its normal", "values": {"electron_barrier_eV": 2.02, "hole_barrier_eV": 1.28, "work_of_separation_J_per_m2": 3.23, "shortest_distance_across_A": 1.59, "interface_dipole_eV": -4.06}, "standard_errors": {}, "definitions": {"electron_barrier_eV": "The substrate's conduction edge less the Fermi level.", "hole_barrier_eV": "The Fermi level less the substrate's valence edge.", "work_of_separation_J_per_m2": "The energy to part the interface into two relaxed slabs, with the film still strained.", "shortest_distance_across_A": "The shortest distance between an atom of the substrate and one of the film.", "interface_dipole_eV": "How far joining raises the film's levels against the substrate's, from where a common vacuum level puts them."}, "search": ["the learned potential PET-MAD, with D3's dispersion, relaxed 32 placings, and has a work of separation of 2.75 J/m² for this one", "PtF₄ ends, before relaxing and in one cell of its face, in F, F at 0.6 Å, Pt₂F₂ at 1.8 Å, F₂ at 2.2 Å (the cut goes through a plane of F₂, and leaves it partly filled, with F)", "MoSi₂ ends, before relaxing and in one cell of its face, in Si, Mo at 1.3 Å, Si at 2.6 Å"], "other_endings": [], "bonding": "shortest distance across 1.59 Å (Si–F, the film's atom first); contacts within 1.17 times their covalent radii and 0.7 Å of both atoms' shortest: Si–F 8.1 per nm² at 1.59–1.67 Å, Si–Pt 1.8 per nm² at 2.30–2.31 Å, Mo–Pt 0.9 per nm² at 2.73 Å", "structure": {"cell_A": [[0.0, 6.659, 0.0], [-16.601, 0.0, 0.0], [0.0, 0.0, 46.08]], "symbols": "F F F F Pt Pt F F F F F F F F Pt Pt F F F F F F F F Pt Pt F F F F F F F F Pt Pt F F F F F F F F Pt Pt F F F F F F F F Pt Pt F F F F F F F F Pt Pt F F F F F F F F Pt Pt F F F F F F F F Pt Pt F F F F F F F F Pt Pt F F F F F F F F Pt Pt F F F F F F F F Pt Pt F F F F F F F F Pt Pt F F F F F F F F Pt Pt F F F F F F F F Pt Pt F F F F F F F F Pt Pt F F F F F F F F Pt Pt F F F F F F F F Pt Pt F F F F Si Mo Si Si Mo Si Si Mo Si Si Mo Si Si Mo Si Si Mo Si Si Mo Si Si Mo Si Si Mo Si Si Mo Si Si Mo Si Si Mo Si Si Mo Si Si Mo Si Si Mo Si Si Mo Si Si Mo Si Si Mo Si Si Mo Si Si Mo Si Si Mo Si Si Mo Si Si Mo Si Si Mo Si Si Mo Si Si Mo Si Si Mo Si Si Mo Si Si Mo Si Si Mo Si", "substrate_atoms": 180, "positions_from_the_learned_potential_A": [[-6.94, 5.76, 6.93], [-7.83, 2.82, 7.0], [-5.64, 0.72, 8.61], [-8.38, 0.7, 8.54], [-8.3, 2.65, 8.77], [-6.9, 6.0, 8.78], [-8.37, 4.6, 8.97], [-5.62, 4.63, 8.98], [-7.22, 2.45, 10.31], [-9.69, 2.5, 10.31], [-6.97, 6.28, 10.8], [-9.8, 6.31, 10.87], [-8.42, 4.17, 12.02], [-5.62, 4.18, 11.95], [-5.55, 6.12, 12.22], [-9.68, 2.81, 12.24], [-5.63, 1.42, 12.45], [-8.41, 1.46, 12.52], [-9.82, 5.94, 13.61], [-7.04, 5.94, 13.62], [-9.8, 3.15, 14.17], [-7.05, 3.16, 14.18], [-5.67, 0.99, 15.29], [-8.42, 1.0, 15.3], [-8.33, 2.95, 15.56], [-6.95, 6.28, 15.56], [-8.42, 4.9, 15.82], [-5.67, 4.91, 15.82], [-7.05, 2.74, 16.94], [-9.8, 2.74, 16.94], [-7.04, 6.61, 17.5], [-9.82, 6.62, 17.51], [-8.44, 4.44, 18.62], [-5.65, 4.45, 18.63], [-5.56, 6.4, 18.89], [-9.71, 3.08, 18.89], [-5.65, 1.7, 19.14], [-8.44, 1.71, 19.15], [-9.82, 6.19, 20.26], [-7.04, 6.2, 20.27], [-9.8, 3.41, 20.83], [-7.05, 3.41, 20.84], [-5.49, 1.34, 21.82], [-8.32, 1.4, 22.08], [-8.29, 3.37, 22.25], [-6.79, 0.03, 22.17], [-8.31, 5.34, 22.42], [-5.48, 5.37, 22.41], [-6.85, 3.29, 23.46], [-9.65, 3.38, 23.91], [-6.36, 0.52, 24.03], [-10.12, 0.55, 25.47], [-8.02, 5.08, 25.07], [-4.46, 5.97, 25.65], [-4.45, 1.01, 24.63], [-9.07, 3.71, 25.8], [-3.42, 3.68, 25.9], [-7.91, 2.25, 25.48], [-7.44, 0.43, 27.46], [-7.99, 4.04, 27.55], [-1.41, 5.76, 6.93], [-2.29, 2.82, 7.0], [-0.11, 0.72, 8.61], [-2.84, 0.7, 8.54], [-2.76, 2.65, 8.77], [-1.37, 6.0, 8.78], [-2.84, 4.6, 8.97], [-0.09, 4.63, 8.98], [-1.69, 2.45, 10.31], [-4.15, 2.5, 10.31], [-1.44, 6.28, 10.8], [-4.26, 6.31, 10.87], [-2.88, 4.17, 12.02], [-0.09, 4.18, 11.95], [-0.02, 6.12, 12.22], [-4.15, 2.81, 12.24], [-0.09, 1.42, 12.45], [-2.87, 1.46, 12.52], [-4.29, 5.94, 13.61], [-1.5, 5.94, 13.62], [-4.27, 3.15, 14.17], [-1.52, 3.16, 14.18], [-0.14, 0.99, 15.29], [-2.89, 1.0, 15.3], [-2.8, 2.95, 15.56], [-1.41, 6.28, 15.56], [-2.89, 4.9, 15.82], [-0.14, 4.91, 15.82], [-1.52, 2.74, 16.94], [-4.27, 2.74, 16.94], [-1.5, 6.61, 17.5], [-4.29, 6.62, 17.51], [-2.9, 4.44, 18.62], [-0.12, 4.45, 18.63], [-0.03, 6.4, 18.89], [-4.18, 3.08, 18.89], [-0.12, 1.7, 19.14], [-2.9, 1.71, 19.15], [-4.29, 6.19, 20.26], [-1.5, 6.2, 20.27], [-4.27, 3.41, 20.83], [-1.52, 3.41, 20.84], [-0.16, 1.13, 22.01], [-2.86, 1.14, 21.9], [-2.81, 3.08, 22.2], [-1.42, 6.41, 22.22], [-2.88, 5.02, 22.52], [-0.12, 5.09, 22.53], [-1.54, 2.88, 23.59], [-4.24, 2.73, 23.61], [-1.57, 6.61, 24.11], [-2.86, 1.34, 25.62], [-1.46, 0.36, 27.41], [-16.57, 4.97, 25.38], [-16.54, 0.3, 25.7], [-2.83, 5.3, 26.59], [-16.55, 2.26, 25.98], [-1.36, 4.09, 27.46], [-4.87, 0.84, 27.53], [-5.28, 3.88, 27.53], [-12.48, 5.76, 6.93], [-13.36, 2.82, 7.0], [-11.18, 0.72, 8.61], [-13.91, 0.7, 8.54], [-13.83, 2.65, 8.77], [-12.44, 6.0, 8.78], [-13.9, 4.6, 8.97], [-11.16, 4.63, 8.98], [-12.76, 2.45, 10.31], [-15.22, 2.5, 10.31], [-12.5, 6.28, 10.8], [-15.33, 6.31, 10.87], [-13.95, 4.17, 12.02], [-11.16, 4.18, 11.95], [-11.09, 6.12, 12.22], [-15.21, 2.81, 12.24], [-11.16, 1.42, 12.45], [-13.94, 1.46, 12.52], [-15.36, 5.94, 13.61], [-12.57, 5.94, 13.62], [-15.34, 3.15, 14.17], [-12.59, 3.16, 14.18], [-11.2, 0.99, 15.29], [-13.95, 1.0, 15.3], [-13.86, 2.95, 15.56], [-12.48, 6.28, 15.56], [-13.95, 4.9, 15.82], [-11.2, 4.91, 15.82], [-12.59, 2.74, 16.94], [-15.34, 2.74, 16.94], [-12.57, 6.61, 17.5], [-15.36, 6.62, 17.51], [-13.97, 4.44, 18.62], [-11.19, 4.45, 18.63], [-11.1, 6.4, 18.89], [-15.25, 3.08, 18.89], [-11.19, 1.7, 19.14], [-13.97, 1.71, 19.15], [-15.36, 6.19, 20.26], [-12.57, 6.2, 20.27], [-15.34, 3.41, 20.83], [-12.59, 3.41, 20.84], [-11.13, 1.26, 22.03], [-13.9, 1.32, 21.99], [-13.84, 3.27, 22.21], [-12.43, 6.6, 22.25], [-13.92, 5.22, 22.45], [-11.13, 5.28, 22.51], [-12.54, 3.14, 23.56], [-15.27, 3.15, 23.67], [-12.46, 0.27, 24.09], [-15.28, 0.4, 24.32], [-13.75, 4.94, 25.31], [-10.32, 5.09, 26.89], [-10.17, 0.42, 27.39], [-15.07, 3.61, 25.54], [-10.18, 2.49, 27.12], [-13.73, 2.33, 25.88], [-14.72, 0.48, 27.5], [-14.89, 4.14, 27.52], [-4.85, 3.92, 39.15], [-6.51, 2.26, 37.98], [-4.85, 3.93, 36.7], [-3.19, 5.59, 35.43], [-4.85, 3.93, 34.17], [-6.52, 2.25, 32.88], [-4.85, 3.92, 31.6], [-6.53, 2.24, 30.38], [-4.9, 3.89, 29.07], [-1.53, 3.92, 39.15], [-3.19, 2.26, 37.98], [-1.53, 3.93, 36.7], [-16.47, 5.59, 35.43], [-1.53, 3.93, 34.17], [-3.2, 2.27, 32.87], [-1.53, 3.93, 31.62], [-3.17, 2.27, 30.34], [-1.48, 3.92, 29.13], [-14.81, 3.92, 39.15], [-16.47, 2.26, 37.98], [-14.81, 3.93, 36.7], [-13.15, 5.59, 35.43], [-14.81, 3.93, 34.17], [-16.48, 2.26, 32.88], [-14.83, 3.92, 31.65], [-16.47, 2.24, 30.34], [-14.88, 3.92, 29.18], [-11.49, 3.92, 39.15], [-13.15, 2.26, 37.98], [-11.49, 3.93, 36.7], [-9.83, 5.59, 35.43], [-11.49, 3.93, 34.17], [-13.15, 2.26, 32.87], [-11.47, 3.92, 31.6], [-13.16, 2.27, 30.33], [-11.52, 3.93, 29.17], [-8.17, 3.92, 39.15], [-9.83, 2.26, 37.98], [-8.17, 3.93, 36.7], [-6.51, 5.59, 35.43], [-8.17, 3.93, 34.17], [-9.82, 2.26, 32.86], [-8.19, 3.93, 31.64], [-9.82, 2.26, 30.32], [-8.11, 3.94, 29.2], [-4.85, 0.59, 39.15], [-6.51, 5.59, 37.98], [-4.85, 0.6, 36.7], [-3.19, 2.26, 35.43], [-4.85, 0.6, 34.17], [-6.51, 5.6, 32.88], [-4.84, 0.6, 31.61], [-6.49, 5.6, 30.39], [-4.86, 0.65, 29.11], [-1.53, 0.59, 39.15], [-3.19, 5.59, 37.98], [-1.53, 0.6, 36.7], [-16.47, 2.26, 35.43], [-1.53, 0.6, 34.17], [-3.2, 5.59, 32.86], [-1.54, 0.6, 31.62], [-3.19, 5.58, 30.3], [-1.5, 0.58, 29.1], [-14.81, 0.59, 39.15], [-16.47, 5.59, 37.98], [-14.81, 0.6, 36.7], [-13.15, 2.26, 35.43], [-14.81, 0.6, 34.17], [-16.48, 5.6, 32.88], [-14.81, 0.6, 31.62], [-16.47, 5.6, 30.38], [-14.8, 0.58, 29.1], [-11.49, 0.59, 39.15], [-13.15, 5.59, 37.98], [-11.49, 0.6, 36.7], [-9.83, 2.26, 35.43], [-11.49, 0.6, 34.17], [-13.15, 5.59, 32.88], [-11.49, 0.6, 31.59], [-13.18, 5.56, 30.36], [-11.66, 0.55, 29.12], [-8.17, 0.59, 39.15], [-9.83, 5.59, 37.98], [-8.17, 0.6, 36.7], [-6.51, 2.26, 35.43], [-8.17, 0.6, 34.17], [-9.82, 5.6, 32.87], [-8.18, 0.59, 31.56], [-9.83, 5.59, 30.3], [-8.1, 0.51, 28.93]], "relaxed_positions_A": [[-6.94, 5.76, 6.93], [-7.83, 2.82, 7.0], [-5.64, 0.72, 8.61], [-8.38, 0.7, 8.54], [-8.3, 2.65, 8.77], [-6.9, 6.0, 8.78], [-8.37, 4.6, 8.97], [-5.62, 4.63, 8.98], [-7.22, 2.45, 10.31], [-9.69, 2.5, 10.31], [-6.97, 6.28, 10.8], [-9.8, 6.31, 10.87], [-8.42, 4.17, 12.02], [-5.62, 4.18, 11.95], [-5.55, 6.12, 12.22], [-9.68, 2.81, 12.24], [-5.63, 1.42, 12.45], [-8.41, 1.46, 12.52], [-9.82, 5.94, 13.61], [-7.04, 5.94, 13.62], [-9.8, 3.15, 14.17], [-7.05, 3.16, 14.18], [-5.67, 0.99, 15.29], [-8.42, 1.0, 15.3], [-8.33, 2.95, 15.56], [-6.95, 6.28, 15.56], [-8.42, 4.9, 15.82], [-5.67, 4.91, 15.82], [-7.05, 2.74, 16.94], [-9.8, 2.74, 16.94], [-7.04, 6.61, 17.5], [-9.82, 6.62, 17.51], [-8.44, 4.44, 18.62], [-5.65, 4.45, 18.63], [-5.56, 6.4, 18.89], [-9.71, 3.08, 18.89], [-5.65, 1.7, 19.14], [-8.44, 1.71, 19.15], [-9.82, 6.19, 20.26], [-7.04, 6.2, 20.27], [-9.8, 3.41, 20.83], [-7.05, 3.41, 20.84], [-5.53, 1.38, 21.82], [-8.35, 1.44, 22.04], [-8.3, 3.39, 22.22], [-6.83, 0.07, 22.16], [-8.33, 5.36, 22.42], [-5.52, 5.4, 22.42], [-6.91, 3.31, 23.47], [-9.71, 3.44, 23.77], [-6.46, 0.61, 23.99], [-9.79, 0.68, 24.78], [-8.0, 5.17, 25.07], [-4.84, 5.88, 25.65], [-4.57, 0.91, 24.69], [-9.22, 3.86, 25.63], [-3.45, 3.33, 26.73], [-7.94, 2.5, 25.6], [-7.92, 0.52, 27.41], [-8.32, 4.27, 27.45], [-1.41, 5.76, 6.93], [-2.29, 2.82, 7.0], [-0.11, 0.72, 8.61], [-2.84, 0.7, 8.54], [-2.76, 2.65, 8.77], [-1.37, 6.0, 8.78], [-2.84, 4.6, 8.97], [-0.09, 4.63, 8.98], [-1.69, 2.45, 10.31], [-4.15, 2.5, 10.31], [-1.44, 6.28, 10.8], [-4.26, 6.31, 10.87], [-2.88, 4.17, 12.02], [-0.09, 4.18, 11.95], [-0.02, 6.12, 12.22], [-4.15, 2.81, 12.24], [-0.09, 1.42, 12.45], [-2.87, 1.46, 12.52], [-4.29, 5.94, 13.61], [-1.5, 5.94, 13.62], [-4.27, 3.15, 14.17], [-1.52, 3.16, 14.18], [-0.14, 0.99, 15.29], [-2.89, 1.0, 15.3], [-2.8, 2.95, 15.56], [-1.41, 6.28, 15.56], [-2.89, 4.9, 15.82], [-0.14, 4.91, 15.82], [-1.52, 2.74, 16.94], [-4.27, 2.74, 16.94], [-1.5, 6.61, 17.5], [-4.29, 6.62, 17.51], [-2.9, 4.44, 18.62], [-0.12, 4.45, 18.63], [-0.03, 6.4, 18.89], [-4.18, 3.08, 18.89], [-0.12, 1.7, 19.14], [-2.9, 1.71, 19.15], [-4.29, 6.19, 20.26], [-1.5, 6.2, 20.27], [-4.27, 3.41, 20.83], [-1.52, 3.41, 20.84], [-0.25, 1.17, 21.96], [-2.92, 1.13, 21.93], [-2.81, 3.06, 22.22], [-1.46, 6.42, 22.22], [-2.87, 5.0, 22.57], [-0.14, 5.12, 22.5], [-1.54, 2.83, 23.6], [-4.15, 2.69, 23.74], [-1.6, 6.68, 24.11], [-3.05, 0.98, 25.92], [-0.94, 0.57, 27.31], [-16.44, 5.04, 25.18], [-16.35, 0.37, 25.47], [-3.55, 5.97, 27.45], [-16.38, 2.32, 25.83], [-0.97, 4.07, 27.4], [-5.53, 1.38, 27.63], [-5.57, 3.82, 27.98], [-12.48, 5.76, 6.93], [-13.36, 2.82, 7.0], [-11.18, 0.72, 8.61], [-13.91, 0.7, 8.54], [-13.83, 2.65, 8.77], [-12.44, 6.0, 8.78], [-13.9, 4.6, 8.97], [-11.16, 4.63, 8.98], [-12.76, 2.45, 10.31], [-15.22, 2.5, 10.31], [-12.5, 6.28, 10.8], [-15.33, 6.31, 10.87], [-13.95, 4.17, 12.02], [-11.16, 4.18, 11.95], [-11.09, 6.12, 12.22], [-15.21, 2.81, 12.24], [-11.16, 1.42, 12.45], [-13.94, 1.46, 12.52], [-15.36, 5.94, 13.61], [-12.57, 5.94, 13.62], [-15.34, 3.15, 14.17], [-12.59, 3.16, 14.18], [-11.2, 0.99, 15.29], [-13.95, 1.0, 15.3], [-13.86, 2.95, 15.56], [-12.48, 6.28, 15.56], [-13.95, 4.9, 15.82], [-11.2, 4.91, 15.82], [-12.59, 2.74, 16.94], [-15.34, 2.74, 16.94], [-12.57, 6.61, 17.5], [-15.36, 6.62, 17.51], [-13.97, 4.44, 18.62], [-11.19, 4.45, 18.63], [-11.1, 6.4, 18.89], [-15.25, 3.08, 18.89], [-11.19, 1.7, 19.14], [-13.97, 1.71, 19.15], [-15.36, 6.19, 20.26], [-12.57, 6.2, 20.27], [-15.34, 3.41, 20.83], [-12.59, 3.41, 20.84], [-11.14, 1.3, 22.0], [-13.9, 1.35, 21.94], [-13.84, 3.29, 22.2], [-12.44, 6.63, 22.24], [-13.92, 5.24, 22.46], [-11.16, 5.28, 22.52], [-12.57, 3.16, 23.57], [-15.26, 3.17, 23.63], [-12.43, 0.33, 24.1], [-15.2, 0.45, 24.0], [-13.69, 5.08, 25.24], [-10.7, 5.24, 26.22], [-10.72, 0.58, 26.47], [-14.96, 3.71, 25.47], [-10.61, 2.59, 26.49], [-13.62, 2.45, 25.93], [-14.63, 0.56, 27.4], [-14.78, 4.34, 27.41], [-4.72, 4.02, 39.0], [-6.38, 2.36, 37.82], [-4.72, 4.02, 36.55], [-3.07, 5.69, 35.28], [-4.73, 4.02, 34.01], [-6.38, 2.37, 32.72], [-4.74, 4.03, 31.26], [-6.46, 2.36, 30.2], [-3.95, 3.82, 28.16], [-1.4, 4.02, 39.0], [-3.06, 2.36, 37.82], [-1.4, 4.02, 36.55], [-16.35, 5.69, 35.28], [-1.41, 4.02, 34.01], [-3.09, 2.37, 32.72], [-1.43, 4.04, 31.45], [-3.03, 2.35, 30.11], [-1.25, 4.01, 28.97], [-14.68, 4.02, 39.0], [-16.34, 2.36, 37.82], [-14.68, 4.02, 36.55], [-13.03, 5.69, 35.28], [-14.69, 4.02, 34.01], [-16.36, 2.35, 32.74], [-14.68, 4.01, 31.49], [-16.32, 2.34, 30.2], [-14.72, 4.0, 29.05], [-11.36, 4.02, 39.0], [-13.02, 2.36, 37.82], [-11.36, 4.02, 36.55], [-9.71, 5.69, 35.28], [-11.37, 4.02, 34.01], [-13.01, 2.34, 32.73], [-11.38, 4.03, 31.47], [-13.04, 2.33, 30.16], [-11.4, 4.02, 29.05], [-8.04, 4.02, 39.0], [-9.7, 2.36, 37.82], [-8.04, 4.02, 36.55], [-6.39, 5.69, 35.28], [-8.05, 4.02, 34.01], [-9.7, 2.34, 32.72], [-8.08, 4.01, 31.5], [-9.72, 2.37, 30.17], [-8.08, 4.06, 29.09], [-4.72, 0.69, 39.0], [-6.38, 5.69, 37.82], [-4.72, 0.7, 36.55], [-3.07, 2.36, 35.28], [-4.73, 0.69, 34.01], [-6.38, 5.69, 32.72], [-4.71, 0.7, 31.36], [-6.44, 5.73, 30.22], [-4.64, 0.76, 28.85], [-1.4, 0.69, 39.0], [-3.06, 5.69, 37.82], [-1.4, 0.7, 36.55], [-16.35, 2.36, 35.28], [-1.41, 0.69, 34.01], [-3.09, 5.68, 32.73], [-1.42, 0.66, 31.42], [-2.96, 5.66, 30.1], [-1.45, 0.63, 28.89], [-14.68, 0.69, 39.0], [-16.34, 5.69, 37.82], [-14.68, 0.7, 36.55], [-13.03, 2.36, 35.28], [-14.69, 0.69, 34.01], [-16.36, 5.69, 32.75], [-14.66, 0.69, 31.47], [-16.31, 5.7, 30.24], [-14.66, 0.68, 28.99], [-11.36, 0.69, 39.0], [-13.02, 5.69, 37.82], [-11.36, 0.7, 36.55], [-9.71, 2.36, 35.28], [-11.37, 0.69, 34.01], [-13.01, 5.7, 32.74], [-11.35, 0.69, 31.35], [-13.05, 5.68, 30.19], [-11.39, 0.59, 28.67], [-8.04, 0.69, 39.0], [-9.7, 5.69, 37.82], [-8.04, 0.7, 36.55], [-6.39, 2.36, 35.28], [-8.05, 0.69, 34.01], [-9.7, 5.71, 32.73], [-7.99, 0.72, 31.46], [-9.72, 5.7, 30.21], [-8.14, 0.67, 28.98]], "largest_force_eV_per_A": 0.877}, "notes_on_the_results": {"warnings": ["Alone, the slab of PtF₄ has states deep in its gap, as a face that isn't fully reconstructed does. Its bare levels, the dipole and the work may therefore be far from a real surface's, and so may the line-up where the crystals hardly bond.", "The joined cell has rearranged, moving an atom of F in PtF₄ by 3.8 Å, and another search could end elsewhere.", "The crystals have begun to react or mix, and the values include that. These atoms have lost at least half of their shortest bonds to their own crystal, and are bonded to the other: 6 F of PtF₄ (from Pt to Si) and 1 Pt of PtF₄ (from F to Si).", "Relaxation hadn't settled in the joined cell (0.88 eV/Å)."]}, "run_times": ["structure search with the learned potential PET-MAD and D3 (270 atoms): 1,231 s on 16 vCPUs (AMD EPYC).", "r²SCAN+rVV10 potentials and edges of a bulk crystal in our DFT code (10 atoms): 12 s on 16 vCPUs (AMD EPYC).", "HSE06 band edges of a bulk crystal in our DFT code (10 atoms): 19 s on 16 vCPUs (AMD EPYC).", "r²SCAN+rVV10 relaxation of a slab in our DFT code, 5 runs (90 to 270 atoms): 168 to 4,015 s each on 16 vCPUs (AMD EPYC, Intel Xeon).", "r²SCAN+rVV10 single point of a slab in our DFT code (270 atoms): 355 s on 60 vCPUs (AMD EPYC).", "r²SCAN+rVV10 single point of a slab in our DFT code, 2 runs (90 to 180 atoms): 47 to 204 s each on 16 vCPUs (AMD EPYC)."]}